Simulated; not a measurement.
{"property": "migration barrier, by several methods", "host": "CsF", "host_structure": "rock-salt", "defect": "vacancy of F", "charge": 1, "unpaired_electrons": 0, "definition": "One hop of an atom of F into the fully charged vacancy, over the shortest distance between two sites of that element (in r²SCAN's perfect crystal, 4.25 Å), counted from the lower of its two ends. It had one elastic band, and no other path or form was sought, so it needn't be the barrier to long-range diffusion. That charge needn't be the stable one.", "in_every_method": "The structures are r²SCAN's, in fixed supercells on the host's r²SCAN lattice, and the other methods' values are at those. A method shares the doubts of those that it builds on. There is no zero-point, thermal or spin–orbit term, and the two functionals have no added dispersion term. The supercells have no spin polarisation. A charged cell has a uniform background, and no correction, which would nearly cancel in a barrier.", "check_against_measurements": "The measured barriers were in cubic halides, LiH, MgO and SrTiO₃, and all but one were under 1 eV, so they say little of other oxides, nitrides or higher charges, whose errors may be several times as large.", "methods": [{"method": "r²SCAN", "program": "dft", "how": "Plane-wave PAW DFT at 520 eV, in 216 sites. The structures were relaxed with Γ alone, and the value is from single points with one mean-value k-point.", "known_error": "It missed 18 measured barriers of vacancies in simple salts and oxides by 0.10 eV on average (at worst 0.34 too low).", "barrier_eV": 0.47, "energies_of_the_band's_images_as_relaxed_eV": [0.0, 0.1, 0.42, 0.47, 0.38, 0.1, 0.0]}, {"method": "HSE06", "program": "dft", "how": "r²SCAN's value, plus the change from r²SCAN to HSE06 in self-consistent single points, in 64 sites at 520 eV with one mean-value k-point.", "known_error": "It missed 18 measured barriers of vacancies in simple salts and oxides by 0.12 eV on average (at worst 0.38 too low).", "barrier_eV": 0.47}, {"method": "RPA+ on r²SCAN's orbitals", "program": "dft", "how": "r²SCAN's value, plus the change from r²SCAN to exact exchange with random-phase correlation and a local short-range correction, evaluated once on r²SCAN's orbitals. That is for the whole cell of 64 sites at 500 eV, without the cores' correlation, at the one k-point (½, ½, 0).", "known_error": "It missed 18 measured barriers of vacancies in simple salts and oxides by 0.09 eV on average (at worst 0.33 too low). Another k-point moved its change by up to 0.24 eV in a test with a small gap, and by 0.03 or less in four others.", "barrier_eV": 0.53, "each_run_with_its_scf": ["12.8 minutes on 32 vCPUs, with 17 GiB", "15.6 minutes on 32 vCPUs, with 17 GiB"]}, {"method": "RPA+ on HSE06's orbitals", "program": "dft", "how": "HSE06's value, plus the change from HSE06 to exact exchange with random-phase correlation and a local short-range correction, evaluated once on HSE06's orbitals. That is for the whole cell of 64 sites at 500 eV, without the cores' correlation, at the one k-point (½, ½, 0).", "known_error": "It missed 18 measured barriers of vacancies in simple salts and oxides by 0.09 eV on average (at worst 0.34 too low). Other k-points moved its change by up to 0.05 eV in five hops in Si and Ge.", "barrier_eV": 0.53, "each_run_with_its_scf": ["16.6 minutes on 32 vCPUs, with 22 GiB", "16.2 minutes on 32 vCPUs, with 22 GiB"]}, {"method": "CCSD(T) embedded in RPA+", "program": "dft", "how": "The value in RPA+ on HSE06's orbitals, plus the change when coupled cluster with singles, doubles and perturbative triples replaces it for 64 electrons on and around 1 F and 7 Cs, in the same cell and at the same k-point. It keeps about 8 to 11 virtual natural orbitals for each occupied one, with an MP2 correction for more. The rest of the crystal stays in RPA+.", "known_error": "It missed 18 measured barriers of vacancies in simple salts and oxides by 0.09 eV on average (at worst 0.34 too low). A larger region or more virtual orbitals moved it by up to 0.03 eV in five simple closed-shell hops.", "barrier_eV": 0.52, "each_run_with_its_scf_and_rpa": ["48.8 minutes on 32 vCPUs, with 42 GiB", "56.1 minutes on 32 vCPUs, with 42 GiB"]}], "warnings_in_those_runs": {"correlation_precision": "With these settings, the correlated method runs partly below double precision."}, "structures": {"about": "r²SCAN's places in the smaller cell, in Å, of the atoms near the change, at the minimum and then at the saddle, where like atoms are paired by nearness. A star marks CCSD(T)'s region.", "unit_cell_ang": [[6.013, 0.0, 0.0], [0.0, 6.013, 0.0], [0.0, 0.0, 6.013]], "supercell_ang": [[12.025, 0.0, 0.0], [0.0, 12.025, 0.0], [0.0, 0.0, 12.025]], "atoms": ["F* 0.00 0.00 0.00 → -1.45 0.54 1.45", "Cs* -2.96 0.00 -0.22 → -3.30 0.00 -0.39", "Cs* 0.22 0.00 2.96 → 0.39 0.00 3.30", "Cs* 0.06 3.02 -0.06 → -0.09 2.98 0.09", "Cs* 0.06 -3.02 -0.06 → -0.03 -3.10 0.03", "Cs* 0.09 0.00 -3.06 → 0.03 -0.01 -3.07", "Cs* 3.06 0.00 -0.09 → 3.07 -0.01 -0.04", "Cs* -2.96 3.18 2.96 → -2.82 2.98 2.82"]}, "run_times": ["r²SCAN relaxation of the crystal, in the DFT code (8 atoms): 16 s on 16 vCPUs (AMD EPYC).", "r²SCAN relaxation, in the DFT code, 4 runs (63 to 215 atoms): 15 to 78 s each on 16 vCPUs (AMD EPYC).", "r²SCAN elastic band, in the DFT code, 2 runs (63 to 215 atoms): 56 to 234 s each on 32 vCPUs (AMD EPYC).", "r²SCAN single point, in the DFT code, 4 runs (63 to 215 atoms): 10 to 91 s each on 16 vCPUs (AMD EPYC).", "HSE06 single point, in the DFT code, 2 runs (63 atoms): 49 to 50 s each on 16 vCPUs (AMD EPYC).", "RPA+ single point on r²SCAN's orbitals, in the DFT code, 2 runs (63 atoms): 771 to 938 s each on 32 vCPUs (AMD EPYC).", "RPA+ single point on HSE06's orbitals, in the DFT code, 2 runs (63 atoms): 977 to 997 s each on 32 vCPUs (AMD EPYC).", "CCSD(T) within RPA+ single point on HSE06's orbitals, in the DFT code, 2 runs (63 atoms): 2,927 to 3,369 s each on 32 vCPUs (AMD EPYC)."]}